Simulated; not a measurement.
{"material": "amorphous Si₅₀La₄₀Y₁₀ oxynitride with 21% N", "family": "silicate, aluminate and oxynitride glasses", "design": {"Al": 0, "Mg": 0, "Sr": 0, "La": 40, "Y": 10, "Sc": 0, "Ta": 0, "Ti": 0, "nitrogen": 21}, "nominal_atomic_percent": {"Si": 19.35, "La": 15.48, "Y": 3.87, "O": 48.42, "N": 12.87}, "method": "One small cell of this glass, which a learned potential quenched from the melt. r²SCAN in the DFT code relaxed the atoms without spin, in a cell whose volume the potential had set, and HSE06 was run on the result. A gap lies between a cell's highest filled and lowest empty levels at Γ, so tail and defect states count. The formation energy is from the elements' crystals and O₂ and N₂ molecules, with no correction. The quench is many orders of magnitude faster than any real melt's, and the glass has no hydrogen or pores, so a deposited film may be denser or lighter. This composition may crystallise, unmix or lose nitrogen when it is really melted.", "check_against_measurements": "None of these values has been checked against measurements.", "atoms_in_the_cell": {"La": 11, "N": 10, "O": 38, "Si": 16, "Y": 3}, "shows_crystalline_order": false, "formation_energy_ev_per_atom": -2.909, "r2scan_gap_ev": 3.687, "hse06_gap_ev": 4.811, "relaxation": {"converged": true, "steps": 9, "energy_change_ev": -0.116, "largest_force_left_ev_per_angstrom": 0.052}, "structure_from_the_learned_potential": {"cubic_cell_side_angstrom": 10.342, "positions_angstrom": {"La": [[4.422, 10.005, 1.652], [4.657, 6.336, 3.069], [5.379, 9.182, 5.348], [0.292, 1.711, 1.265], [4.457, 2.366, 8.306], [9.094, 6.56, 5.364], [1.335, 7.828, 2.005], [7.75, 8.267, 1.771], [8.24, 3.739, 8.291], [3.971, 2.173, 4.367], [6.505, 3.211, 1.55]], "N": [[3.532, 10.204, 3.94], [7.902, 3.038, 4.652], [10.267, 5.554, 8.858], [4.878, 0.131, 9.471], [1.597, 3.483, 7.674], [2.241, 3.311, 2.483], [5.825, 5.947, 8.479], [0.863, 8.027, 9.682], [8.245, 7.378, 9.399], [7.272, 5.156, 6.247]], "O": [[4.286, 0.286, 7.017], [5.124, 1.745, 2.441], [9.639, 10.0, 2.166], [7.502, 4.779, 10.218], [2.93, 5.716, 7.58], [7.476, 9.855, 8.488], [3.333, 2.446, 0.041], [2.093, 4.691, 10.303], [1.906, 10.027, 0.911], [7.149, 7.771, 6.897], [5.516, 3.081, 6.223], [2.486, 4.141, 5.128], [9.753, 6.797, 1.149], [9.608, 8.437, 7.243], [5.781, 8.383, 3.085], [9.405, 0.792, 4.577], [3.727, 8.164, 8.437], [8.856, 3.058, 2.138], [6.921, 10.232, 0.769], [8.774, 8.489, 4.057], [2.104, 5.946, 3.268], [5.167, 6.77, 5.676], [2.536, 8.663, 5.938], [4.377, 4.646, 1.149], [1.757, 0.932, 5.738], [0.855, 5.863, 6.121], [8.897, 1.876, 6.881], [6.733, 2.002, 9.387], [0.913, 9.332, 4.073], [0.019, 0.385, 9.548], [2.238, 10.194, 8.574], [8.26, 5.41, 3.452], [6.908, 0.572, 5.405], [10.31, 3.003, 9.628], [3.458, 7.547, 1.31], [6.061, 6.852, 0.652], [0.111, 4.14, 4.007], [5.62, 4.273, 3.905]], "Si": [[9.901, 6.872, 9.852], [9.704, 9.787, 3.772], [3.87, 9.757, 8.347], [1.99, 4.773, 6.621], [6.921, 6.24, 9.75], [6.539, 3.96, 5.248], [6.189, 6.334, 6.865], [8.19, 1.525, 5.42], [3.026, 3.703, 1.009], [0.945, 4.238, 9.123], [2.228, 9.913, 4.969], [1.208, 9.67, 9.816], [1.695, 4.427, 3.65], [6.558, 0.34, 9.592], [8.185, 8.447, 8.03], [8.889, 3.921, 3.526]], "Y": [[3.938, 6.401, 9.761], [1.571, 7.55, 7.475], [0.618, 1.399, 7.549]]}}, "structure_relaxed_by_dft": {"cubic_cell_side_angstrom": 10.342, "positions_angstrom": {"La": [[4.408, 9.994, 1.656], [4.611, 6.335, 3.079], [5.359, 9.176, 5.356], [0.387, 1.668, 1.237], [4.446, 2.398, 8.349], [9.099, 6.561, 5.331], [1.306, 7.81, 1.998], [7.758, 8.275, 1.749], [8.204, 3.789, 8.329], [3.979, 2.179, 4.382], [6.552, 3.217, 1.647]], "N": [[3.494, 10.245, 3.904], [7.889, 3.023, 4.599], [10.201, 5.491, 8.874], [4.87, 0.158, 9.479], [1.608, 3.501, 7.693], [2.262, 3.345, 2.515], [5.87, 5.896, 8.46], [0.896, 7.966, 9.676], [8.245, 7.371, 9.384], [7.293, 5.176, 6.21]], "O": [[4.256, 0.356, 7.017], [5.11, 1.771, 2.435], [9.672, 9.969, 2.157], [7.491, 4.807, 10.299], [2.923, 5.751, 7.602], [7.477, 9.862, 8.49], [3.161, 2.393, 0.073], [2.064, 4.703, 10.32], [1.932, 9.986, 0.874], [7.15, 7.776, 6.894], [5.562, 3.097, 6.25], [2.51, 4.165, 5.166], [9.733, 6.802, 1.138], [9.612, 8.459, 7.234], [5.76, 8.371, 3.091], [9.393, 0.789, 4.552], [3.81, 8.186, 8.387], [8.984, 3.019, 2.148], [6.919, 10.242, 0.767], [8.74, 8.491, 4.027], [2.076, 5.978, 3.322], [5.149, 6.771, 5.681], [2.61, 8.688, 5.908], [4.391, 4.594, 1.074], [1.706, 0.919, 5.747], [0.85, 5.889, 6.157], [8.882, 1.9, 6.861], [6.737, 2.017, 9.416], [0.888, 9.3, 4.104], [0.015, 0.323, 9.552], [2.221, 10.143, 8.541], [8.296, 5.377, 3.395], [6.896, 0.57, 5.406], [10.333, 2.945, 9.608], [3.453, 7.519, 1.313], [6.025, 6.9, 0.616], [0.131, 4.152, 4.078], [5.622, 4.279, 3.908]], "Si": [[9.895, 6.844, 9.841], [9.697, 9.771, 3.767], [3.872, 9.79, 8.33], [1.987, 4.798, 6.647], [6.916, 6.243, 9.76], [6.557, 3.963, 5.245], [6.195, 6.34, 6.846], [8.184, 1.516, 5.403], [3.007, 3.702, 1.008], [0.934, 4.223, 9.143], [2.212, 9.929, 4.955], [1.215, 9.616, 9.794], [1.704, 4.447, 3.691], [6.56, 0.354, 9.593], [8.19, 8.458, 8.023], [8.945, 3.899, 3.515]], "Y": [[3.936, 6.429, 9.745], [1.606, 7.595, 7.438], [0.587, 1.411, 7.569]]}}, "run_times": ["a learned potential's quench at 7 K/ps in LAMMPS, 4 melts to a run, 4 runs (398 to 403 atoms): 3,228 to 4,548 s each on 4 vCPUs (AMD EPYC).", "a learned potential's quench of 6 small cells in LAMMPS (80 atoms): 207 s on 4 vCPUs (AMD EPYC).", "r²SCAN relaxation, 6 runs (78 to 80 atoms): 30 to 134 s each on 16 vCPUs (AMD EPYC, Intel Xeon).", "r²SCAN single point, 6 runs (78 to 80 atoms): 6 to 15 s each on 16 vCPUs (AMD EPYC, Intel Xeon).", "HSE06 single point, 6 runs (78 to 80 atoms): 16 to 39 s each on 16 vCPUs (AMD EPYC, Intel Xeon)."]}